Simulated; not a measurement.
{"material": "P4/nmm TaMoN(001) on R-3m GeSb₂Te₄(0001)", "family": "metals on semiconductors and insulators", "design": {"substrate": "GeSb2Te4", "film": "TaMoN", "fit": 1}, "method": "One abrupt interface between two stoichiometric slabs in vacuum, at 0 K, with the film strained to the substrate. Indices are on the axes of each space group's standard setting. Each crystal was relaxed beforehand in r²SCAN+rVV10 in VASP. The learned potential PET-MAD ranked its faces and endings, and with D3 chose the arrangement, and but for magnetic metals and some other magnets set the film's thinning and inner displacements and each slab's far face, which DFT holds as they are. r²SCAN+rVV10 in our DFT code (PAW, 480 eV, dipole correction) relaxed up to 6 Å on each side of the interface, and the same atoms of each slab alone, for up to three pairs of endings. The values are those of the pair with the highest work of separation less the cost of its two cuts, which is the potential's less what the bare slabs gain in DFT. Band edges are those of the unstrained bulk crystals in HSE06, plus any spin–orbit shift, lined up by the atoms' potentials in each slab's middle, and followed to the interface along any field there. The spin–orbit shifts of GeSb₂Te₄ are HSE06's own, on that build. They're how far the whole zone's edges move, against the mean potential, when the coupling is turned on.", "check_against_measurements": {"summary": "The barriers were compared with published measurements on 249 pairs, whatever face was measured and with a pair's two barriers related by its measured gap, and were 0.45 eV off for electrons and 0.53 for holes (root mean square), with the largest misses on wide gaps. Their differences between two substrates under one metal beat predicting none, though for electrons only narrowly without the gaps of over 5 eV, but those between two metals on one substrate didn't: they were 0.44 eV off against 0.38, though 70% of those measured at 0.2 eV or more had the right sign. The works were compared with those of 62 pairs, mostly from liquid drops on ceramics or glass and then raised by 28% (the median by which the solid metals' calculated surface energies exceed their liquids' measured surface tensions), and were 0.76 J/m² too high on average, most of all on nitrides, SiC and diamond, and their differences were worse than predicting none (1.04 against 0.54 J/m²). The dipole is unchecked. Where two metals' barriers were calculated to differ by 0.65 eV or more, the measured difference was typically a third of that, so a ranking of metals is the calculation's, and may not hold in real contacts. The 25 electron barriers that were calculated at 0.6 eV or less, with 1.5 eV or more for holes, were 0.5 eV too low on average. About a fifth of the library was added after this comparison: most of its magnets, ordered alloys and semimetals, every crystal of over 24 atoms, and those with Pr, Nd or a noble gas. Eleven electron barriers with those metals, seven of them Cr's, were then 0.77 eV off, or 0.43 without Cr on BN, which was 2.2 eV too low. Three more were stopped unfinished.", "properties": {"electron barrier": {"bar": "missed, with an error in a change of substrate of 0.63 eV, against a bar of 0.40 and 1.31 for predicting no change", "least_change_taken_as_resolved": "0.65 eV"}, "hole barrier": {"bar": "missed, with an error in a change of substrate of 0.80 eV, against a bar of 0.40 and 1.71 for predicting no change", "least_change_taken_as_resolved": "0.8 eV"}}, "failed": {"a barrier's change between two metals on one substrate": "an error of 0.44 eV, against a bar of 0.40 and 0.38 for predicting no change", "work of separation": "an error in a change of 1.04 J/m², against a bar of 0.45 and 0.54 for predicting no change"}}, "known_limit": "Against measurements of liquid metals on crystals with a gap, this method's works of separation did worse than predicting no change. They are those of ideal, clean faces, and can be many times the measured ones, above all on diamond, SiC and nitrides. Our DFT code often warns that a k-mesh, which is shifted off Γ, lacks the crystal's symmetry. For 107 bulk crystals with that warning, the HSE06 gaps were within 0.1 eV of VASP's. Its effect on the slabs is untested.", "warnings": ["GeSb₂Te₄ is a small ordered cell, which stands for a crystal whose mixed atoms are usually disordered. Its gap and band edges may differ from a random one's by a few tenths of an eV.", "Nothing tests how far the two crystals would react in time, or whether this interface could be grown. Other faces, endings or oxygen contents can give very different values."], "caution": "Some of these results are doubtful; see the notes after them.", "substrate": {"formula": "GeSb2Te4", "space_group": "R-3m", "lattice_lengths_A": [4.26, 4.26, 41.25], "face": "(0001)", "cells_in_the_ending": 1, "outer_planes_before_relaxing": "Te, Sb at 1.7 Å", "on_the_relaxed_bare_face": "each element's outermost atom lies at a depth of 0.0 Å for Te, 1.7 Å for Sb and 5.4 Å for Ge", "hse06_gap_eV": 0.12, "r2scan_rvv10_gap_without_spin_orbit_coupling_eV": 0.31, "spin_orbit_coupling_included": true, "bare_ionisation_energy_eV": 4.6, "bare_electron_affinity_eV": 4.47}, "film": {"formula": "TaMoN", "space_group": "P4/nmm", "lattice_lengths_A": [3.072, 3.072, 7.81], "face": "(001)", "cells_in_the_ending": 1, "outer_planes_before_relaxing": "N, Ta at 0.3 Å, Mo at 2.2 Å", "on_the_relaxed_bare_face": "each element's outermost atom lies at a depth of 0.0 Å for N, 0.4 Å for Ta and 2.2 Å for Mo", "note": "The lattice lengths are the unstrained crystal's, and the bare levels the strained film's.", "bare_work_function_eV": 2.73}, "fit": "5 cells of TaMoN(001) on 3 of GeSb₂Te₄(0001), with [110] along [1-210], in 47.1 Å² and 102 atoms; the film is strained by +1.9% and −1.9% in the plane and +0.2% along its normal", "values": {"electron_barrier_eV": null, "hole_barrier_eV": null, "work_of_separation_J_per_m2": 0.73, "shortest_distance_across_A": 3.03, "interface_dipole_eV": null}, "standard_errors": {"electron_barrier_eV": null, "hole_barrier_eV": null, "interface_dipole_eV": null}, "definitions": {"electron_barrier_eV": "The substrate's conduction edge less the Fermi level.", "hole_barrier_eV": "The Fermi level less the substrate's valence edge.", "work_of_separation_J_per_m2": "The energy to part the interface into two relaxed slabs, with the film still strained.", "shortest_distance_across_A": "The shortest distance between an atom of the substrate and one of the film.", "interface_dipole_eV": "How far joining raises the film's levels against the substrate's, from where a common vacuum level puts them.", "standard_errors": "Rough allowances for tied endings, a field in a slab, charge in r²SCAN's bands or a semimetal's gap on the k-mesh. They aren't statistical, and leave out the method's own error."}, "search": ["the learned potential PET-MAD, with D3's dispersion, relaxed 32 placings, and has a work of separation of 0.77 J/m² for this one", "GeSb₂Te₄ ends, before relaxing and in one cell of its face, in Te, Sb at 1.7 Å", "TaMoN ends, before relaxing and in one cell of its face, in N, Ta at 0.3 Å, Mo at 2.2 Å"], "other_endings": [], "bonding": "shortest distance across 3.03 Å (N–Te, the film's atom first); contacts within 1.17 times their covalent radii and 0.7 Å of both atoms' shortest: Ta–Te 4.2 per nm² at 3.07–3.10 Å", "structure": {"cell_A": [[4.26, 0.0, 0.0], [-2.13, 11.067, 0.0], [0.0, 0.0, 56.0]], "symbols": "Te Sb Te Ge Te Sb Te Te Sb Te Ge Te Sb Te Te Sb Te Ge Te Sb Te Te Sb Te Ge Te Sb Te Te Sb Te Ge Te Sb Te Te Sb Te Ge Te Sb Te N Ta Mo Mo Ta N N Ta Mo Mo Ta N N Ta Mo Mo Ta N N Ta Mo Mo Ta N N Ta Mo Mo Ta N N Ta Mo Mo Ta N N Ta Mo Mo Ta N N Ta Mo Mo Ta N N Ta Mo Mo Ta N N Ta Mo Mo Ta N", "substrate_atoms": 42, "positions_from_the_learned_potential_A": [[0.0, 2.46, 7.49], [2.14, 1.23, 9.19], [0.0, 0.0, 11.2], [-0.0, 2.46, 12.86], [2.13, 1.23, 14.54], [2.13, 3.69, 16.55], [-0.0, 2.46, 18.25], [2.13, 1.23, 21.21], [0.0, 0.0, 22.91], [0.0, 2.46, 24.92], [2.13, 1.23, 26.61], [2.13, 3.7, 28.41], [-0.01, 2.44, 30.3], [2.14, 1.15, 32.06], [2.13, 6.15, 7.49], [0.01, 4.92, 9.19], [2.13, 3.69, 11.2], [2.13, 6.15, 12.86], [-0.0, 4.92, 14.54], [-0.0, 7.38, 16.55], [2.13, 6.15, 18.25], [-0.0, 4.92, 21.21], [2.13, 3.69, 22.91], [2.13, 6.15, 24.92], [-0.0, 4.92, 26.61], [-0.01, 7.38, 28.28], [2.13, 6.13, 30.2], [-0.02, 4.93, 31.92], [0.0, 9.84, 7.49], [2.14, 8.61, 9.19], [0.0, 7.38, 11.2], [-0.0, 9.84, 12.86], [2.13, 8.61, 14.54], [2.13, 11.07, 16.55], [-0.0, 9.84, 18.25], [2.13, 8.61, 21.21], [0.0, 7.38, 22.91], [0.0, 9.84, 24.92], [2.13, 8.61, 26.61], [-2.12, 11.06, 28.31], [0.01, 9.86, 30.32], [2.14, 8.74, 32.07], [0.03, 2.79, 48.51], [0.03, 5.0, 48.14], [0.03, 2.79, 46.31], [0.03, 5.0, 44.83], [0.04, 2.79, 42.99], [0.03, 5.0, 42.65], [0.03, 2.79, 40.73], [0.04, 5.0, 40.39], [0.03, 2.77, 38.55], [0.03, 5.0, 37.11], [0.04, 2.79, 35.23], [0.04, 5.0, 34.98], [0.03, 7.21, 48.51], [0.03, 9.43, 48.14], [0.03, 7.21, 46.31], [0.03, 9.43, 44.83], [0.04, 7.22, 42.99], [0.03, 9.43, 42.65], [0.03, 7.22, 40.73], [0.04, 9.43, 40.39], [0.03, 7.23, 38.55], [0.03, 9.44, 37.03], [0.04, 7.22, 35.23], [0.03, 9.42, 34.85], [2.16, 5.0, 48.51], [2.16, 7.21, 48.14], [2.16, 5.0, 46.31], [2.16, 7.21, 44.83], [2.16, 5.0, 42.99], [2.16, 7.22, 42.65], [2.16, 5.0, 40.73], [2.16, 7.22, 40.39], [2.16, 5.0, 38.57], [2.16, 7.23, 37.08], [2.17, 5.0, 35.26], [2.17, 7.17, 34.92], [2.16, 0.57, 48.51], [2.16, 2.79, 48.14], [2.16, 0.57, 46.31], [2.16, 2.79, 44.83], [2.16, 0.58, 42.99], [2.16, 2.79, 42.65], [2.16, 0.58, 40.73], [2.16, 2.79, 40.39], [2.16, 0.56, 38.55], [2.16, 2.77, 37.08], [2.16, 0.61, 35.07], [2.17, 2.83, 34.91], [2.16, 9.43, 48.51], [0.03, 0.57, 48.14], [2.16, 9.43, 46.31], [0.03, 0.57, 44.83], [2.16, 9.43, 42.99], [0.03, 0.58, 42.65], [2.16, 9.43, 40.73], [0.04, 0.58, 40.39], [2.16, 9.44, 38.55], [0.03, 0.56, 37.03], [2.16, 9.4, 35.07], [0.03, 0.58, 34.85]], "relaxed_positions_A": [[0.0, 2.46, 7.49], [2.14, 1.23, 9.19], [0.0, 0.0, 11.2], [0.0, 2.46, 12.86], [2.13, 1.23, 14.54], [2.13, 3.69, 16.55], [0.0, 2.46, 18.25], [2.13, 1.23, 21.21], [0.0, 0.0, 22.91], [0.0, 2.46, 24.92], [2.13, 1.23, 26.61], [2.12, 3.68, 28.37], [-0.02, 2.44, 30.27], [2.14, 1.17, 32.06], [2.13, 6.15, 7.49], [0.01, 4.92, 9.19], [2.13, 3.69, 11.2], [2.13, 6.15, 12.86], [0.0, 4.92, 14.54], [0.0, 7.38, 16.55], [2.13, 6.15, 18.25], [0.0, 4.92, 21.21], [2.13, 3.69, 22.91], [2.13, 6.15, 24.92], [0.0, 4.92, 26.61], [-0.01, 7.35, 28.29], [2.12, 6.11, 30.18], [-0.02, 4.88, 31.93], [0.0, 9.84, 7.49], [2.14, 8.61, 9.19], [0.0, 7.38, 11.2], [0.0, 9.84, 12.86], [2.13, 8.61, 14.54], [2.13, 11.07, 16.55], [0.0, 9.84, 18.25], [2.13, 8.61, 21.21], [0.0, 7.38, 22.91], [0.0, 9.84, 24.92], [2.13, 8.61, 26.61], [-2.13, 11.05, 28.3], [0.0, 9.88, 30.36], [2.14, 8.74, 32.1], [0.04, 2.79, 48.51], [0.04, 5.01, 48.14], [0.04, 2.79, 46.31], [0.04, 5.01, 44.82], [0.04, 2.8, 42.99], [0.04, 5.01, 42.65], [0.04, 2.8, 40.73], [0.04, 5.01, 40.39], [0.04, 2.79, 38.55], [0.04, 5.01, 37.08], [0.04, 2.8, 35.21], [0.04, 5.02, 34.95], [0.04, 7.22, 48.51], [0.04, 9.44, 48.14], [0.04, 7.22, 46.31], [0.04, 9.43, 44.82], [0.04, 7.23, 42.99], [0.04, 9.44, 42.65], [0.04, 7.23, 40.73], [0.04, 9.44, 40.39], [0.04, 7.24, 38.55], [0.04, 9.45, 37.02], [0.04, 7.23, 35.22], [0.04, 9.43, 34.86], [2.17, 5.01, 48.51], [2.17, 7.22, 48.14], [2.17, 5.01, 46.31], [2.17, 7.22, 44.82], [2.17, 5.01, 42.99], [2.17, 7.23, 42.65], [2.17, 5.01, 40.73], [2.17, 7.23, 40.39], [2.17, 5.01, 38.56], [2.17, 7.24, 37.05], [2.17, 5.01, 35.23], [2.17, 7.19, 34.89], [2.17, 0.58, 48.51], [2.17, 2.8, 48.14], [2.17, 0.58, 46.31], [2.17, 2.79, 44.82], [2.17, 0.58, 42.99], [2.17, 2.8, 42.65], [2.17, 0.58, 40.73], [2.17, 2.8, 40.39], [2.17, 0.58, 38.54], [2.17, 2.79, 37.04], [2.17, 0.6, 35.1], [2.17, 2.83, 34.88], [2.17, 9.43, 48.51], [0.04, 0.58, 48.14], [2.17, 9.43, 46.31], [0.04, 0.58, 44.82], [2.17, 9.44, 42.99], [0.04, 0.58, 42.65], [2.17, 9.44, 40.73], [0.04, 0.59, 40.39], [2.17, 9.45, 38.54], [0.04, 0.57, 37.02], [2.17, 9.42, 35.1], [0.04, 0.6, 34.86]], "largest_force_eV_per_A": 0.048}, "notes_on_the_results": {"warnings": ["Spin–orbit coupling may close or invert GeSb₂Te₄'s gap, so its edges may be out by a few tenths of an eV.", "The Fermi level has reached r²SCAN's own conduction band, whose carriers hold it back, so the barriers are less sure. The edges are read just behind the relaxed atoms.", "The comparison with measurements had no search of the whole zone, and took every spin–orbit shift from r²SCAN, so it doesn't test how the edges of GeSb₂Te₄ are found here."], "why_null": "Values of electron_barrier_eV, hole_barrier_eV and interface_dipole_eV that aren't known to be sound are left out."}, "run_times": ["structure search with the learned potential PET-MAD and D3 (102 atoms): 128 s on 16 vCPUs (AMD EPYC).", "r²SCAN+rVV10 potentials and edges of a bulk crystal in our DFT code (7 atoms): 18 s on 16 vCPUs (Intel Xeon).", "HSE06 band edges of a bulk crystal in our DFT code (7 atoms): 31 s on 16 vCPUs (AMD EPYC).", "r²SCAN+rVV10 relaxation of a slab in our DFT code, 3 runs (42 to 102 atoms): 82 to 667 s each on 16 vCPUs (AMD EPYC, Intel Xeon).", "r²SCAN+rVV10 single point of a slab in our DFT code, 3 runs (42 to 102 atoms): 77 to 505 s each on 16 vCPUs (Intel Xeon).", "HSE06 band edges of GeSb₂Te₄, at listed points and over the zone, in our DFT code (7 atoms): 35 s on 16 vCPUs (Intel Xeon).", "HSE06 band edges of GeSb₂Te₄ over the zone, without and with spin–orbit coupling, each started from r²SCAN, in our DFT code (7 atoms): 131 s on 16 vCPUs (Intel Xeon)."]}